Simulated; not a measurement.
{"series": "Whole layers of Pd", "what_changes": "the substrate", "about": "These values are gathered from the members' own records, and the series may have further members that aren't given here. A pair of members is compared in the methods that have both. The methods disagree on it if two put it in opposite orders, each by more than any stated margin, and it's otherwise too close to tell if one is within that margin. Signs are counted likewise. A percentage is null where the mean size is within the margin. Agreement between methods doesn't show that they're right.", "quantities": [{"quantity": "layer 1's energy per atom over the bulk metal, in eV", "methods_and_checks": ["Slab DFT in our DFT code, on pseudomorphic layers in the face's smallest cell, whose stacking r²SCAN+rVV10 chose and each method relaxed (VASP's values are single points). A negative first layer wets. This method missed our own mark against measurements. In r²SCAN+rVV10 the first layer's sign gave the observed growth in 29 of 35 pairs, and wrongly said 'wets' in 1 and 'does not wet' in 5, while guessing that metals alone are wetted gets 29. Most of the latter misses are cobalt's. Real growth needn't be in equilibrium, and no nitride or carbide was among those pairs. On twelve of their own faces, metals' layers, which should be zero, were within 0.04 eV of it (about 1% of their cohesive energies). The smallest cell can hold a layer that isn't stable. "], "members": [{"member": "Ag(100)", "note": "Its own record lists doubts.", "r²SCAN+rVV10": 0.29, "PBEsol": 0.34, "rev-vdW-DF2": 0.31, "RPBE": 0.27}, {"member": "Ag(110)", "note": "Its own record lists doubts.", "r²SCAN+rVV10": 0.27, "PBEsol": 0.33, "rev-vdW-DF2": 0.31, "RPBE": 0.25}, {"member": "Ag(111)", "note": "Its own record lists doubts.", "r²SCAN+rVV10": 0.18, "PBEsol": 0.2, "rev-vdW-DF2": 0.2, "RPBE": 0.18}, {"member": "Al(100)", "note": "Its own record lists doubts.", "r²SCAN+rVV10": -1.01, "PBEsol": -1.04, "rev-vdW-DF2": -0.99, "RPBE": -1.14}, {"member": "Al(110)", "note": "Its own record lists doubts.", "r²SCAN+rVV10": -1.28, "PBEsol": -1.37, "rev-vdW-DF2": -1.3, "RPBE": -1.43}, {"member": "Al(111)", "note": "Its own record lists doubts.", "r²SCAN+rVV10": -0.71, "PBEsol": -0.77, "rev-vdW-DF2": -0.74, "RPBE": -0.85}, {"member": "Au(100)", "note": "Its own record lists doubts.", "r²SCAN+rVV10": 0.26, "PBEsol": 0.29, "rev-vdW-DF2": 0.28, "RPBE": 0.24}, {"member": "Au(110)", "note": "Its own record lists doubts.", "r²SCAN+rVV10": 0.15, "PBEsol": 0.2, "rev-vdW-DF2": 0.19, "RPBE": 0.15}, {"member": "Au(111)", "note": "Its own record lists doubts.", "r²SCAN+rVV10": 0.25, "PBEsol": 0.27, "rev-vdW-DF2": 0.25, "RPBE": 0.22}, {"member": "Cu(100)", "note": "Its own record lists doubts.", "r²SCAN+rVV10": -0.04, "PBEsol": -0.03, "rev-vdW-DF2": -0.02, "RPBE": -0.09}, {"member": "Cu(110)", "note": "Its own record lists doubts.", "r²SCAN+rVV10": -0.13, "PBEsol": -0.1, "rev-vdW-DF2": -0.08, "RPBE": -0.17}, {"member": "Cu(111)", "note": "Its own record lists doubts.", "r²SCAN+rVV10": 0.0, "PBEsol": -0.04, "rev-vdW-DF2": -0.03, "RPBE": -0.1}, {"member": "Fe(100)", "note": "Its own record lists doubts.", "r²SCAN+rVV10": -0.69, "PBEsol": -0.66, "rev-vdW-DF2": -0.65, "RPBE": -0.69}, {"member": "Hf(0001)", "note": "Its own record lists doubts.", "r²SCAN+rVV10": -1.18, "PBEsol": -1.13, "rev-vdW-DF2": -1.18, "RPBE": -1.3}, {"member": "Ir(100)", "note": "Its own record lists doubts.", "r²SCAN+rVV10": -0.55, "PBEsol": -0.56, "rev-vdW-DF2": -0.54, "RPBE": -0.53}, {"member": "Ir(110)", "note": "Its own record lists doubts.", "r²SCAN+rVV10": -0.63, "PBEsol": -0.66, "rev-vdW-DF2": -0.63, "RPBE": -0.61}, {"member": "Ir(111)", "note": "Its own record lists doubts.", "r²SCAN+rVV10": -0.32, "PBEsol": -0.34, "rev-vdW-DF2": -0.33, "RPBE": -0.31}, {"member": "Mg(0001)", "note": "Its own record lists doubts.", "r²SCAN+rVV10": -0.02, "PBEsol": -0.03, "rev-vdW-DF2": -0.13, "RPBE": -0.34}, {"member": "Mo(100)", "note": "Its own record lists doubts.", "r²SCAN+rVV10": -0.79, "PBEsol": -0.81, "rev-vdW-DF2": -0.83, "RPBE": -0.88}, {"member": "Mo(110)", "note": "Its own record lists doubts.", "r²SCAN+rVV10": -0.75, "PBEsol": -0.78, "rev-vdW-DF2": -0.78, "RPBE": -0.8}, {"member": "Nb(100)", "note": "Its own record lists doubts.", "r²SCAN+rVV10": -1.16, "PBEsol": -1.18, "rev-vdW-DF2": -1.22, "RPBE": -1.27}, {"member": "Nb(110)", "note": "Its own record lists doubts.", "r²SCAN+rVV10": -0.92, "PBEsol": -0.91, "rev-vdW-DF2": -0.94, "RPBE": -1.01}, {"member": "Os(0001)", "note": "Its own record lists doubts.", "r²SCAN+rVV10": -0.56, "PBEsol": -0.59, "rev-vdW-DF2": -0.58, "RPBE": -0.57}, {"member": "Pt(100)", "note": "Its own record lists doubts.", "r²SCAN+rVV10": -0.2, "PBEsol": -0.2, "rev-vdW-DF2": -0.19, "RPBE": -0.2}, {"member": "Pt(110)", "note": "Its own record lists doubts.", "r²SCAN+rVV10": -0.29, "PBEsol": -0.3, "rev-vdW-DF2": -0.28, "RPBE": -0.27}, {"member": "Pt(111)", "note": "Its own record lists doubts.", "r²SCAN+rVV10": -0.07, "PBEsol": -0.07, "rev-vdW-DF2": -0.08, "RPBE": -0.08}, {"member": "Re(0001)", "note": "Its own record lists doubts.", "r²SCAN+rVV10": -0.57, "PBEsol": -0.62, "rev-vdW-DF2": -0.61, "RPBE": -0.6}, {"member": "Rh(100)", "note": "Its own record lists doubts.", "r²SCAN+rVV10": -0.34, "PBEsol": -0.36, "rev-vdW-DF2": -0.35, "RPBE": -0.33}, {"member": "Rh(110)", "note": "Its own record lists doubts.", "r²SCAN+rVV10": -0.33, "PBEsol": -0.38, "rev-vdW-DF2": -0.37, "RPBE": -0.36}, {"member": "Rh(111)", "note": "Its own record lists doubts.", "r²SCAN+rVV10": -0.24, "PBEsol": -0.27, "rev-vdW-DF2": -0.26, "RPBE": -0.24}, {"member": "Ru(0001)", "note": "Its own record lists doubts.", "r²SCAN+rVV10": -0.47, "PBEsol": -0.5, "rev-vdW-DF2": -0.49, "RPBE": -0.48}, {"member": "Ta(100)", "note": "Its own record lists doubts.", "r²SCAN+rVV10": -1.39, "PBEsol": -1.38, "rev-vdW-DF2": -1.39, "RPBE": -1.47}, {"member": "Ta(110)", "note": "Its own record lists doubts.", "r²SCAN+rVV10": -1.14, "PBEsol": -1.09, "rev-vdW-DF2": -1.1, "RPBE": -1.2}, {"member": "Ti(0001)", "note": "Its own record lists doubts.", "r²SCAN+rVV10": -1.18, "PBEsol": -1.23, "rev-vdW-DF2": -1.25, "RPBE": -1.29}, {"member": "TiN(111), with a full layer of O in the places of the next N", "note": "Its own record lists doubts.", "r²SCAN+rVV10": 1.46, "PBEsol": 1.57, "rev-vdW-DF2": 1.38, "RPBE": 1.27}, {"member": "V(100)", "note": "Its own record lists doubts.", "r²SCAN+rVV10": -1.14, "PBEsol": -1.16, "rev-vdW-DF2": -1.17, "RPBE": -1.21}, {"member": "V(110)", "note": "Its own record lists doubts.", "r²SCAN+rVV10": -0.91, "PBEsol": -0.86, "rev-vdW-DF2": -0.84, "RPBE": -0.91}, {"member": "W(100)", "note": "Its own record lists doubts.", "r²SCAN+rVV10": -1.17, "PBEsol": -1.15, "rev-vdW-DF2": -1.13, "RPBE": -1.22}, {"member": "W(110)", "note": "Its own record lists doubts.", "r²SCAN+rVV10": -0.89, "PBEsol": -0.91, "rev-vdW-DF2": -0.9, "RPBE": -0.93}, {"member": "Zn(0001)", "note": "Its own record lists doubts.", "r²SCAN+rVV10": 0.15, "PBEsol": 0.08, "rev-vdW-DF2": 0.11, "RPBE": 0.0}, {"member": "Zr(0001)", "note": "Its own record lists doubts.", "r²SCAN+rVV10": -0.97, "PBEsol": -0.97, "rev-vdW-DF2": -1.04, "RPBE": -1.16}, {"member": "bare TaC(100)", "note": "Its own record lists doubts.", "r²SCAN+rVV10": 0.28, "PBEsol": 0.19, "rev-vdW-DF2": 0.15, "RPBE": 0.09}, {"member": "bare TiC(100)", "note": "Its own record lists doubts.", "r²SCAN+rVV10": 0.22, "PBEsol": 0.15, "rev-vdW-DF2": 0.1, "RPBE": 0.05}, {"member": "bare TiN(100)", "note": "Its own record lists doubts.", "r²SCAN+rVV10": 0.75, "PBEsol": 0.75, "rev-vdW-DF2": 0.65, "RPBE": 0.62}, {"member": "bare TiN(111), ending in Ti", "note": "Its own record lists doubts.", "r²SCAN+rVV10": -1.09, "PBEsol": -1.09, "rev-vdW-DF2": -1.16, "RPBE": -1.21}, {"member": "bare WC(0001), ending in W", "note": "Its own record lists doubts.", "r²SCAN+rVV10": -0.86, "PBEsol": -0.92, "rev-vdW-DF2": -0.92, "RPBE": -0.9}, {"member": "bare ZrN(100)", "note": "Its own record lists doubts.", "r²SCAN+rVV10": 0.54, "PBEsol": 0.59, "rev-vdW-DF2": 0.44, "RPBE": 0.37}, {"member": "bare cubic TaN(100)", "note": "Its own record lists doubts.", "r²SCAN+rVV10": 0.14, "PBEsol": 0.33, "rev-vdW-DF2": 0.12, "RPBE": -0.08}, {"member": "bare θ-TaN(0001), ending in Ta", "note": "Its own record lists doubts.", "r²SCAN+rVV10": -1.24, "PBEsol": -1.26, "rev-vdW-DF2": -1.25, "RPBE": -1.27}, {"member": "monolayer MoS₂", "note": "Its own record lists doubts.", "r²SCAN+rVV10": 1.29, "PBEsol": 1.19, "rev-vdW-DF2": 1.21}, {"member": "monolayer WSe₂", "note": "Its own record lists doubts.", "r²SCAN+rVV10": 1.65, "PBEsol": 1.58, "rev-vdW-DF2": 1.55}], "agreement": {"margin": 0.04, "PBEsol against r²SCAN+rVV10": {"on_each_member's_sign": {"agree": 48, "disagree": 0, "too_close_to_tell": 3}, "on_each_pair's_order": {"agree": 1194, "disagree": 5, "too_close_to_tell": 76}, "mean_difference": -0.00608, "mean_absolute_difference_as_percent_of_the_mean_size": 6.0, "mean_absolute_difference_in_changes_between_members_as_percent_of_their_mean_size": 7.0}, "rev-vdW-DF2 against r²SCAN+rVV10": {"on_each_member's_sign": {"agree": 48, "disagree": 0, "too_close_to_tell": 3}, "on_each_pair's_order": {"agree": 1196, "disagree": 6, "too_close_to_tell": 73}, "mean_difference": -0.0225, "mean_absolute_difference_as_percent_of_the_mean_size": 6.2, "mean_absolute_difference_in_changes_between_members_as_percent_of_their_mean_size": 6.7}, "RPBE against r²SCAN+rVV10": {"on_each_member's_sign": {"agree": 44, "disagree": 1, "too_close_to_tell": 4}, "on_each_pair's_order": {"agree": 1087, "disagree": 8, "too_close_to_tell": 81}, "mean_difference": -0.0714, "mean_absolute_difference_as_percent_of_the_mean_size": 12.1, "mean_absolute_difference_in_changes_between_members_as_percent_of_their_mean_size": 11.8}}}, {"quantity": "layer 2's energy per atom over the bulk metal, in eV", "methods_and_checks": ["Slab DFT in our DFT code, on pseudomorphic layers in the face's smallest cell, whose stacking r²SCAN+rVV10 chose and each method relaxed (VASP's values are single points). A negative first layer wets. This method missed our own mark against measurements. In r²SCAN+rVV10 the first layer's sign gave the observed growth in 29 of 35 pairs, and wrongly said 'wets' in 1 and 'does not wet' in 5, while guessing that metals alone are wetted gets 29. Most of the latter misses are cobalt's. Real growth needn't be in equilibrium, and no nitride or carbide was among those pairs. On twelve of their own faces, metals' layers, which should be zero, were within 0.04 eV of it (about 1% of their cohesive energies). The smallest cell can hold a layer that isn't stable. "], "members": [{"member": "Ag(100)", "note": "Its own record lists doubts.", "r²SCAN+rVV10": 0.1, "PBEsol": 0.07, "rev-vdW-DF2": 0.07, "RPBE": 0.07}, {"member": "Ag(110)", "note": "Its own record lists doubts.", "r²SCAN+rVV10": 0.18, "PBEsol": 0.15, "rev-vdW-DF2": 0.16, "RPBE": 0.18}, {"member": "Ag(111)", "note": "Its own record lists doubts.", "r²SCAN+rVV10": 0.19, "PBEsol": 0.18, "rev-vdW-DF2": 0.17, "RPBE": 0.17}, {"member": "Al(100)", "note": "Its own record lists doubts.", "r²SCAN+rVV10": 0.2, "PBEsol": 0.23, "rev-vdW-DF2": 0.18, "RPBE": 0.15}, {"member": "Al(110)", "note": "Its own record lists doubts.", "r²SCAN+rVV10": 0.06, "PBEsol": 0.11, "rev-vdW-DF2": 0.08, "RPBE": -0.05}, {"member": "Al(111)", "note": "Its own record lists doubts.", "r²SCAN+rVV10": 0.11, "PBEsol": 0.14, "rev-vdW-DF2": 0.11, "RPBE": 0.08}, {"member": "Au(100)", "note": "Its own record lists doubts.", "r²SCAN+rVV10": 0.06, "PBEsol": 0.05, "rev-vdW-DF2": 0.05, "RPBE": 0.05}, {"member": "Au(110)", "note": "Its own record lists doubts.", "r²SCAN+rVV10": 0.27, "PBEsol": 0.26, "rev-vdW-DF2": 0.25, "RPBE": 0.24}, {"member": "Au(111)", "note": "Its own record lists doubts.", "r²SCAN+rVV10": 0.13, "PBEsol": 0.13, "rev-vdW-DF2": 0.13, "RPBE": 0.11}, {"member": "Cu(100)", "note": "Its own record lists doubts.", "r²SCAN+rVV10": 0.21, "PBEsol": 0.19, "rev-vdW-DF2": 0.16, "RPBE": 0.14}, {"member": "Cu(110)", "note": "Its own record lists doubts.", "r²SCAN+rVV10": 0.22, "PBEsol": 0.18, "rev-vdW-DF2": 0.17, "RPBE": 0.14}, {"member": "Cu(111)", "note": "Its own record lists doubts.", "r²SCAN+rVV10": 0.42, "PBEsol": 0.39, "rev-vdW-DF2": 0.34, "RPBE": 0.3}, {"member": "Fe(100)", "note": "Its own record lists doubts.", "r²SCAN+rVV10": 0.11, "PBEsol": 0.05, "rev-vdW-DF2": 0.04, "RPBE": 0.05}, {"member": "Hf(0001)", "note": "Its own record lists doubts.", "r²SCAN+rVV10": 0.72, "PBEsol": 0.73, "rev-vdW-DF2": 0.66, "RPBE": 0.6}, {"member": "Ir(100)", "note": "Its own record lists doubts.", "r²SCAN+rVV10": -0.03, "PBEsol": -0.02, "rev-vdW-DF2": -0.03, "RPBE": -0.02}, {"member": "Ir(110)", "note": "Its own record lists doubts.", "r²SCAN+rVV10": -0.17, "PBEsol": -0.16, "rev-vdW-DF2": -0.16, "RPBE": -0.14}, {"member": "Ir(111)", "note": "Its own record lists doubts.", "r²SCAN+rVV10": -0.06, "PBEsol": -0.06, "rev-vdW-DF2": -0.06, "RPBE": -0.04}, {"member": "Mg(0001)", "note": "Its own record lists doubts.", "r²SCAN+rVV10": 0.66, "PBEsol": 0.67, "rev-vdW-DF2": 0.6, "RPBE": 0.51}, {"member": "Mo(100)", "note": "Its own record lists doubts.", "r²SCAN+rVV10": -0.16, "PBEsol": -0.14, "rev-vdW-DF2": -0.13, "RPBE": -0.13}, {"member": "Mo(110)", "note": "Its own record lists doubts.", "r²SCAN+rVV10": 0.05, "PBEsol": 0.06, "rev-vdW-DF2": 0.04, "RPBE": 0.03}, {"member": "Nb(100)", "note": "Its own record lists doubts.", "r²SCAN+rVV10": -0.21, "PBEsol": -0.18, "rev-vdW-DF2": -0.19, "RPBE": -0.22}, {"member": "Nb(110)", "note": "Its own record lists doubts.", "r²SCAN+rVV10": 0.32, "PBEsol": 0.31, "rev-vdW-DF2": 0.27, "RPBE": 0.25}, {"member": "Os(0001)", "note": "Its own record lists doubts.", "r²SCAN+rVV10": -0.05, "PBEsol": -0.05, "rev-vdW-DF2": -0.05, "RPBE": -0.04}, {"member": "Pt(100)", "note": "Its own record lists doubts.", "r²SCAN+rVV10": -0.01, "PBEsol": 0.0, "rev-vdW-DF2": -0.01, "RPBE": -0.01}, {"member": "Pt(110)", "note": "Its own record lists doubts.", "r²SCAN+rVV10": 0.0, "PBEsol": 0.03, "rev-vdW-DF2": 0.01, "RPBE": 0.01}, {"member": "Pt(111)", "note": "Its own record lists doubts.", "r²SCAN+rVV10": -0.04, "PBEsol": -0.03, "rev-vdW-DF2": -0.03, "RPBE": -0.03}, {"member": "Re(0001)", "note": "Its own record lists doubts.", "r²SCAN+rVV10": -0.13, "PBEsol": -0.13, "rev-vdW-DF2": -0.12, "RPBE": -0.12}, {"member": "Rh(100)", "note": "Its own record lists doubts.", "r²SCAN+rVV10": 0.0, "PBEsol": 0.0, "rev-vdW-DF2": -0.01, "RPBE": 0.0}, {"member": "Rh(110)", "note": "Its own record lists doubts.", "r²SCAN+rVV10": -0.07, "PBEsol": -0.08, "rev-vdW-DF2": -0.08, "RPBE": -0.06}, {"member": "Rh(111)", "note": "Its own record lists doubts.", "r²SCAN+rVV10": 0.02, "PBEsol": 0.0, "rev-vdW-DF2": 0.0, "RPBE": 0.02}, {"member": "Ru(0001)", "note": "Its own record lists doubts.", "r²SCAN+rVV10": 0.04, "PBEsol": 0.03, "rev-vdW-DF2": 0.03, "RPBE": 0.04}, {"member": "Ta(100)", "note": "Its own record lists doubts.", "r²SCAN+rVV10": -0.29, "PBEsol": -0.27, "rev-vdW-DF2": -0.26, "RPBE": -0.3}, {"member": "Ta(110)", "note": "Its own record lists doubts.", "r²SCAN+rVV10": 0.33, "PBEsol": 0.33, "rev-vdW-DF2": 0.28, "RPBE": 0.26}, {"member": "Ti(0001)", "note": "Its own record lists doubts.", "r²SCAN+rVV10": 0.36, "PBEsol": 0.33, "rev-vdW-DF2": 0.29, "RPBE": 0.28}, {"member": "TiN(111), with a full layer of O in the places of the next N", "note": "Its own record lists doubts.", "r²SCAN+rVV10": 0.05, "PBEsol": 0.05, "rev-vdW-DF2": 0.02, "RPBE": -0.06}, {"member": "V(100)", "note": "Its own record lists doubts.", "r²SCAN+rVV10": 0.05, "PBEsol": 0.08, "rev-vdW-DF2": 0.05, "RPBE": 0.02}, {"member": "V(110)", "note": "Its own record lists doubts.", "r²SCAN+rVV10": 0.18, "PBEsol": 0.18, "rev-vdW-DF2": 0.17, "RPBE": 0.17}, {"member": "W(100)", "note": "Its own record lists doubts.", "r²SCAN+rVV10": -0.32, "PBEsol": -0.29, "rev-vdW-DF2": -0.27, "RPBE": -0.28}, {"member": "W(110)", "note": "Its own record lists doubts.", "r²SCAN+rVV10": 0.01, "PBEsol": 0.03, "rev-vdW-DF2": 0.01, "RPBE": -0.01}, {"member": "Zn(0001)", "note": "Its own record lists doubts.", "r²SCAN+rVV10": 0.15, "PBEsol": 0.13, "rev-vdW-DF2": 0.12, "RPBE": 0.1}, {"member": "Zr(0001)", "note": "Its own record lists doubts.", "r²SCAN+rVV10": 0.72, "PBEsol": 0.73, "rev-vdW-DF2": 0.65, "RPBE": 0.59}, {"member": "bare TaC(100)", "note": "Its own record lists doubts.", "r²SCAN+rVV10": 0.09, "PBEsol": 0.1, "rev-vdW-DF2": 0.06, "RPBE": 0.02}, {"member": "bare TiC(100)", "note": "Its own record lists doubts.", "r²SCAN+rVV10": 0.08, "PBEsol": 0.05, "rev-vdW-DF2": 0.01, "RPBE": -0.03}, {"member": "bare TiN(100)", "note": "Its own record lists doubts.", "r²SCAN+rVV10": -0.11, "PBEsol": -0.1, "rev-vdW-DF2": -0.12, "RPBE": -0.17}, {"member": "bare TiN(111), ending in Ti", "note": "Its own record lists doubts.", "r²SCAN+rVV10": 0.36, "PBEsol": 0.38, "rev-vdW-DF2": 0.31, "RPBE": 0.22}, {"member": "bare WC(0001), ending in W", "note": "Its own record lists doubts.", "r²SCAN+rVV10": -0.08, "PBEsol": -0.05, "rev-vdW-DF2": -0.11, "RPBE": -0.16}, {"member": "bare ZrN(100)", "note": "Its own record lists doubts.", "r²SCAN+rVV10": -0.09, "PBEsol": -0.05, "rev-vdW-DF2": -0.08, "RPBE": -0.13}, {"member": "bare cubic TaN(100)", "note": "Its own record lists doubts.", "r²SCAN+rVV10": -0.14, "PBEsol": -0.02, "rev-vdW-DF2": -0.08, "RPBE": -0.12}, {"member": "bare θ-TaN(0001), ending in Ta", "note": "Its own record lists doubts.", "r²SCAN+rVV10": 0.12, "PBEsol": 0.14, "rev-vdW-DF2": 0.06, "RPBE": 0.0}, {"member": "monolayer MoS₂", "note": "Its own record lists doubts.", "r²SCAN+rVV10": 0.46, "PBEsol": 0.53, "rev-vdW-DF2": 0.37}, {"member": "monolayer WSe₂", "note": "Its own record lists doubts.", "r²SCAN+rVV10": 0.53, "PBEsol": 0.64, "rev-vdW-DF2": 0.49}], "agreement": {"margin": 0.04, "PBEsol against r²SCAN+rVV10": {"on_each_member's_sign": {"agree": 42, "disagree": 0, "too_close_to_tell": 9}, "on_each_pair's_order": {"agree": 1078, "disagree": 2, "too_close_to_tell": 195}, "mean_difference": 0.00843, "mean_absolute_difference_as_percent_of_the_mean_size": 12.3, "mean_absolute_difference_in_changes_between_members_as_percent_of_their_mean_size": 13.0}, "rev-vdW-DF2 against r²SCAN+rVV10": {"on_each_member's_sign": {"agree": 39, "disagree": 0, "too_close_to_tell": 12}, "on_each_pair's_order": {"agree": 1075, "disagree": 0, "too_close_to_tell": 200}, "mean_difference": -0.0192, "mean_absolute_difference_as_percent_of_the_mean_size": 15.8, "mean_absolute_difference_in_changes_between_members_as_percent_of_their_mean_size": 14.7}, "RPBE against r²SCAN+rVV10": {"on_each_member's_sign": {"agree": 32, "disagree": 2, "too_close_to_tell": 15}, "on_each_pair's_order": {"agree": 943, "disagree": 7, "too_close_to_tell": 226}, "mean_difference": -0.0394, "mean_absolute_difference_as_percent_of_the_mean_size": 27.3, "mean_absolute_difference_in_changes_between_members_as_percent_of_their_mean_size": 23.6}}}, {"quantity": "the first layer buried under the substrate's top one, over lying on it, in eV per atom", "methods_and_checks": ["Slab DFT in our DFT code, on pseudomorphic layers in the face's smallest cell, whose stacking r²SCAN+rVV10 chose and each method relaxed (VASP's values are single points). A negative first layer wets. This method missed our own mark against measurements. In r²SCAN+rVV10 the first layer's sign gave the observed growth in 29 of 35 pairs, and wrongly said 'wets' in 1 and 'does not wet' in 5, while guessing that metals alone are wetted gets 29. Most of the latter misses are cobalt's. Real growth needn't be in equilibrium, and no nitride or carbide was among those pairs. On twelve of their own faces, metals' layers, which should be zero, were within 0.04 eV of it (about 1% of their cohesive energies). The smallest cell can hold a layer that isn't stable. "], "members": [{"member": "Ag(100)", "note": "Its own record lists doubts.", "r²SCAN+rVV10": -0.46, "PBEsol": -0.46, "rev-vdW-DF2": -0.45, "RPBE": -0.42}, {"member": "Ag(110)", "note": "Its own record lists doubts.", "r²SCAN+rVV10": -0.37, "PBEsol": -0.38, "rev-vdW-DF2": -0.37, "RPBE": -0.31}, {"member": "Ag(111)", "note": "Its own record lists doubts.", "r²SCAN+rVV10": -0.32, "PBEsol": -0.31, "rev-vdW-DF2": -0.31, "RPBE": -0.29}, {"member": "Al(100)", "note": "Its own record lists doubts.", "r²SCAN+rVV10": -0.38, "PBEsol": -0.42, "rev-vdW-DF2": -0.4, "RPBE": -0.23}, {"member": "Al(110)", "note": "Its own record lists doubts.", "r²SCAN+rVV10": -0.1, "PBEsol": -0.04, "rev-vdW-DF2": -0.05, "RPBE": 0.06}, {"member": "Al(111)", "note": "Its own record lists doubts.", "r²SCAN+rVV10": -0.61, "PBEsol": -0.61, "rev-vdW-DF2": -0.58, "RPBE": -0.43}, {"member": "Au(100)", "note": "Its own record lists doubts.", "r²SCAN+rVV10": -0.49, "PBEsol": -0.48, "rev-vdW-DF2": -0.47, "RPBE": -0.45}, {"member": "Au(110)", "note": "Its own record lists doubts.", "r²SCAN+rVV10": -0.26, "PBEsol": -0.26, "rev-vdW-DF2": -0.26, "RPBE": -0.24}, {"member": "Au(111)", "note": "Its own record lists doubts.", "r²SCAN+rVV10": -0.41, "PBEsol": -0.4, "rev-vdW-DF2": -0.39, "RPBE": -0.37}, {"member": "Cu(100)", "note": "Its own record lists doubts.", "r²SCAN+rVV10": 0.05, "PBEsol": 0.02, "rev-vdW-DF2": -0.02, "RPBE": 0.02}, {"member": "Cu(110)", "note": "Its own record lists doubts.", "r²SCAN+rVV10": -0.05, "PBEsol": -0.1, "rev-vdW-DF2": -0.13, "RPBE": -0.07}, {"member": "Cu(111)", "note": "Its own record lists doubts.", "r²SCAN+rVV10": 0.13, "PBEsol": 0.12, "rev-vdW-DF2": 0.07, "RPBE": 0.1}, {"member": "Fe(100)", "note": "Its own record lists doubts.", "r²SCAN+rVV10": 0.61, "PBEsol": 0.78, "rev-vdW-DF2": 0.73, "RPBE": 0.69}, {"member": "Hf(0001)", "note": "Its own record lists doubts.", "r²SCAN+rVV10": 0.6, "PBEsol": 0.55, "rev-vdW-DF2": 0.58, "RPBE": 0.7}, {"member": "Ir(100)", "note": "Its own record lists doubts.", "r²SCAN+rVV10": 1.03, "PBEsol": 0.99, "rev-vdW-DF2": 0.95, "RPBE": 0.98}, {"member": "Ir(110)", "note": "Its own record lists doubts.", "r²SCAN+rVV10": 1.12, "PBEsol": 1.09, "rev-vdW-DF2": 1.05, "RPBE": 1.09}, {"member": "Ir(111)", "note": "Its own record lists doubts.", "r²SCAN+rVV10": 0.58, "PBEsol": 0.57, "rev-vdW-DF2": 0.56, "RPBE": 0.58}, {"member": "Mg(0001)", "note": "Its own record lists doubts.", "r²SCAN+rVV10": -0.89, "PBEsol": -0.94, "rev-vdW-DF2": -0.9, "RPBE": -0.7}, {"member": "Mo(100)", "note": "Its own record lists doubts.", "r²SCAN+rVV10": 1.97, "PBEsol": 1.82, "rev-vdW-DF2": 1.83, "RPBE": 1.95}, {"member": "Mo(110)", "note": "Its own record lists doubts.", "r²SCAN+rVV10": 1.07, "PBEsol": 0.99, "rev-vdW-DF2": 1.0, "RPBE": 1.08}, {"member": "Nb(100)", "note": "Its own record lists doubts.", "r²SCAN+rVV10": 1.3, "PBEsol": 1.32, "rev-vdW-DF2": 1.35, "RPBE": 1.46}, {"member": "Nb(110)", "note": "Its own record lists doubts.", "r²SCAN+rVV10": 0.76, "PBEsol": 0.71, "rev-vdW-DF2": 0.73, "RPBE": 0.84}, {"member": "Os(0001)", "note": "Its own record lists doubts.", "r²SCAN+rVV10": 1.27, "PBEsol": 1.21, "rev-vdW-DF2": 1.2, "RPBE": 1.23}, {"member": "Pt(100)", "note": "Its own record lists doubts.", "r²SCAN+rVV10": 0.12, "PBEsol": 0.13, "rev-vdW-DF2": 0.12, "RPBE": 0.14}, {"member": "Pt(110)", "note": "Its own record lists doubts.", "r²SCAN+rVV10": 0.25, "PBEsol": 0.27, "rev-vdW-DF2": 0.24, "RPBE": 0.24}, {"member": "Pt(111)", "note": "Its own record lists doubts.", "r²SCAN+rVV10": -0.08, "PBEsol": -0.06, "rev-vdW-DF2": -0.05, "RPBE": -0.04}, {"member": "Re(0001)", "note": "Its own record lists doubts.", "r²SCAN+rVV10": 1.11, "PBEsol": 1.07, "rev-vdW-DF2": 1.08, "RPBE": 1.12}, {"member": "Rh(100)", "note": "Its own record lists doubts.", "r²SCAN+rVV10": 0.58, "PBEsol": 0.62, "rev-vdW-DF2": 0.6, "RPBE": 0.6}, {"member": "Rh(110)", "note": "Its own record lists doubts.", "r²SCAN+rVV10": 0.56, "PBEsol": 0.61, "rev-vdW-DF2": 0.6, "RPBE": 0.6}, {"member": "Rh(111)", "note": "Its own record lists doubts.", "r²SCAN+rVV10": 0.43, "PBEsol": 0.48, "rev-vdW-DF2": 0.47, "RPBE": 0.46}, {"member": "Ru(0001)", "note": "Its own record lists doubts.", "r²SCAN+rVV10": 1.02, "PBEsol": 1.01, "rev-vdW-DF2": 0.99, "RPBE": 1.01}, {"member": "Ta(100)", "note": "Its own record lists doubts.", "r²SCAN+rVV10": 1.76, "PBEsol": 1.63, "rev-vdW-DF2": 1.66, "RPBE": 1.79}, {"member": "Ta(110)", "note": "Its own record lists doubts.", "r²SCAN+rVV10": 0.99, "PBEsol": 0.9, "rev-vdW-DF2": 0.92, "RPBE": 1.04}, {"member": "Ti(0001)", "note": "Its own record lists doubts.", "r²SCAN+rVV10": 0.52, "PBEsol": 0.54, "rev-vdW-DF2": 0.55, "RPBE": 0.63}, {"member": "V(100)", "note": "Its own record lists doubts.", "r²SCAN+rVV10": 0.67, "PBEsol": 1.16, "rev-vdW-DF2": 1.13, "RPBE": 1.04}, {"member": "V(110)", "note": "Its own record lists doubts.", "r²SCAN+rVV10": 0.91, "PBEsol": 0.85, "rev-vdW-DF2": 0.85, "RPBE": 0.92}, {"member": "W(100)", "note": "Its own record lists doubts.", "r²SCAN+rVV10": 2.56, "PBEsol": 2.36, "rev-vdW-DF2": 2.36, "RPBE": 2.52}, {"member": "W(110)", "note": "Its own record lists doubts.", "r²SCAN+rVV10": 1.37, "PBEsol": 1.24, "rev-vdW-DF2": 1.24, "RPBE": 1.34}, {"member": "Zn(0001)", "note": "Its own record lists doubts.", "r²SCAN+rVV10": -0.49, "PBEsol": -0.48, "rev-vdW-DF2": -0.49, "RPBE": -0.41}, {"member": "Zr(0001)", "note": "Its own record lists doubts.", "r²SCAN+rVV10": 0.36, "PBEsol": 0.36, "rev-vdW-DF2": 0.39, "RPBE": 0.51}], "agreement": {"margin": 0.04, "PBEsol against r²SCAN+rVV10": {"on_each_member's_sign": {"agree": 38, "disagree": 0, "too_close_to_tell": 2}, "on_each_pair's_order": {"agree": 738, "disagree": 11, "too_close_to_tell": 31}, "mean_difference": -0.00825, "mean_absolute_difference_as_percent_of_the_mean_size": 8.1, "mean_absolute_difference_in_changes_between_members_as_percent_of_their_mean_size": 10.3}, "rev-vdW-DF2 against r²SCAN+rVV10": {"on_each_member's_sign": {"agree": 39, "disagree": 0, "too_close_to_tell": 1}, "on_each_pair's_order": {"agree": 737, "disagree": 10, "too_close_to_tell": 33}, "mean_difference": -0.0103, "mean_absolute_difference_as_percent_of_the_mean_size": 8.1, "mean_absolute_difference_in_changes_between_members_as_percent_of_their_mean_size": 10.1}, "RPBE against r²SCAN+rVV10": {"on_each_member's_sign": {"agree": 37, "disagree": 1, "too_close_to_tell": 2}, "on_each_pair's_order": {"agree": 732, "disagree": 8, "too_close_to_tell": 40}, "mean_difference": 0.0497, "mean_absolute_difference_as_percent_of_the_mean_size": 9.1, "mean_absolute_difference_in_changes_between_members_as_percent_of_their_mean_size": 9.9}}}]}